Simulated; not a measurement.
{"formula": "KLa5S8", "space_group": "I-4", "property": "effective masses", "method": {"name": "r²SCAN without spin–orbit coupling or phonons, as the bare bands' conductivity masses, averaged over each edge's carriers at 300 K", "program": "The DFT code and BoltzTraP2 26.3.1", "known_error": "In our tests against HSE06 with spin–orbit coupling, r²SCAN's mean masses were 8% off for the electrons of 12 semiconductors and 13% off for the holes of nine, which were mostly too light."}, "notes": ["A carrier's mass is the harmonic mean over directions.", "The distance to the next band is the least at one k-point, among the states within 0.1 eV of the edge.", "Spin–orbit coupling splits a degenerate valence top, and can make the holes' density-of-states mass lighter.", "The remaining notes are on the crystal's structure and ground state.", "The gap in r²SCAN is typically 20 to 30% too narrow, by our tests."], "values": {"electron_mass_mₑ": 0.92, "electron_masses_by_direction_mₑ": {"in the ab plane": 0.8, "along c": 1.3}, "electron_density_of_states_mass_mₑ": 0.88, "effective_density_of_conduction_states_at_300_K_per_cm3": 2.1e+19, "conduction_bottom_at": "Γ", "distance_to_the_next_conduction_band_eV": 0.13, "hole_mass_mₑ": 1.4, "hole_masses_by_direction_mₑ": {"in the ab plane": 0.98, "along c": 12}, "hole_density_of_states_mass_mₑ": 4.2, "effective_density_of_valence_states_at_300_K_per_cm3": 2.2e+20, "valence_top_at": "Γ", "distance_to_the_next_valence_band_eV": 0.0}, "structure": {"cell": {"a": 8.855, "c": 8.752}, "sites": [["K", "2a", 0, 0, 0], ["La", "2c", 0, 0.5, 0.25], ["La", "8g", 0.1322, 0.2527, 0.6288], ["S", "8g", 0.0737, 0.1829, 0.3119], ["S", "8g", 0.0773, 0.3342, 0.9477]], "relaxed_in": "r²SCAN", "starting_structure": "a guess, made by putting other elements into another crystal's structure, and relaxing or resizing it with learned potentials"}, "ground_state": {"method": "r²SCAN", "program": "dft", "energy_above_hull_meV_per_atom": 4, "magnetic_order": "none"}, "notes_on_the_results": {"notes": ["Two bands meet at the valence top, to within 5 meV."]}, "run_times": {"this_property": ["r²SCAN single point with band energies, 2 runs (14 atoms, 3×3×3 k-mesh): 5 s (bands at 1 k-point) and 13 s (bands at 32 k-points) on 4 vCPUs (AMD EPYC).", "r²SCAN single point with band energies, 5 runs (14 atoms, 3×3×3 k-mesh): from 14 s (bands at 161 k-points) to 52 s (bands at 320 k-points) on 16 vCPUs, summing to 2.3 min.", "BoltzTraP2, band interpolation and Boltzmann transport (14 atoms, 9 bands, 633 irreducible k-points): 17 s on 4 vCPUs (Intel Xeon).", "Together these used 39 vCPU-minutes."]}}